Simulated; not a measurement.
{"material": "Pnma SrHfO₃(010) on Fm-3m MgO(100)", "family": "junctions of semiconductors and insulators", "design": {"substrate": "MgO", "film": "SrHfO3", "fit": 1}, "method": "One abrupt interface between two stoichiometric slabs in vacuum, at 0 K, with the film strained to the substrate. Indices are on the axes of each space group's standard setting. Each crystal was relaxed beforehand in r²SCAN+rVV10 in VASP. The learned potential PET-MAD ranked its faces and endings, and with D3 chose the arrangement, and but for magnetic metals and some other magnets set the film's thinning and inner displacements and each slab's far face, which DFT holds as they are. r²SCAN+rVV10 in our DFT code (PAW, 480 eV, dipole correction) relaxed up to 6 Å on each side of the interface, and the same atoms of each slab alone, for up to three pairs of endings. The values are those of the pair with the highest work of separation less the cost of its two cuts, which is the potential's less what the bare slabs gain in DFT. Band edges are those of the unstrained bulk crystals in HSE06, plus any spin–orbit shift from r²SCAN in VASP, lined up by the atoms' potentials in each slab's middle, and followed to the interface along any field there.", "check_against_measurements": {"summary": "The valence offsets were compared with published measurements on 103 pairs, whatever face was measured, and the conduction offsets on 40, many of them derived from measured gaps. They were 0.91 and 0.93 eV off (root mean square). Half of the valence offsets were within 0.38 eV, but 19 missed by over 1 eV, and the worst by 3.9 eV. Sorted afterwards, those with a face that is said to be made neutral by a partly filled plane, or with a warning of a field, did no better than predicting no change, and those with a gap of over 6 eV were about 1.2 eV off. The work and the dipole are unchecked. About a fifth of the library was added after this comparison: most of its magnets, ordered alloys and semimetals, every crystal of over 24 atoms, and those with Pr, Nd or a noble gas.", "properties": {"valence offset": {"bar": "missed, with a mean error in a change of 0.92 eV, against a bar of 0.35 and 1.76 for predicting no change", "least_change_taken_as_resolved": "0.95 eV"}, "conduction offset": {"bar": "missed, with a mean error in a change of 0.70 eV, against a bar of 0.35 and 1.42 for predicting no change", "least_change_taken_as_resolved": "0.95 eV"}}}, "known_limit": "Our DFT code often warns that a k-mesh, which is shifted off Γ, lacks the crystal's symmetry. For 107 bulk crystals with that warning, the HSE06 gaps were within 0.1 eV of VASP's. Its effect on the slabs is untested.", "warnings": ["Nothing tests how far the two crystals would react in time, or whether this interface could be grown. Other faces, endings or oxygen contents can give very different values."], "substrate": {"formula": "MgO", "space_group": "Fm-3m", "lattice_lengths_A": [4.185, 4.185, 4.185], "face": "(100)", "cells_in_the_ending": 1, "outer_planes_before_relaxing": "MgO, MgO at 2.1 Å", "on_the_relaxed_bare_face": "each element's outermost atom lies at a depth of 0.0 Å for O and 0.0 Å for Mg", "hse06_gap_eV": 6.69, "r2scan_rvv10_gap_without_spin_orbit_coupling_eV": 5.78, "spin_orbit_coupling_included": false, "bare_ionisation_energy_eV": 6.3, "bare_electron_affinity_eV": -0.39}, "film": {"formula": "SrHfO3", "space_group": "Pnma", "lattice_lengths_A": [5.779, 8.146, 5.761], "face": "(010)", "cells_in_the_ending": 1, "outer_planes_before_relaxing": "Hf₂O₂, O₂ at 0.6 Å, Sr₂O₂ at 2.3 Å", "on_the_relaxed_bare_face": "each element's outermost atom lies at a depth of 0.0 Å for O, 0.2 Å for Hf and 2.0 Å for Sr", "note": "The lattice lengths are the unstrained crystal's, and the bare levels the strained film's.", "hse06_gap_eV": 5.74, "r2scan_rvv10_gap_without_spin_orbit_coupling_eV": 4.77, "spin_orbit_coupling_included": true, "bare_ionisation_energy_eV": 6.8, "bare_electron_affinity_eV": 1.06}, "fit": "1 cell of SrHfO₃(010) on 4 of MgO(100), with [100] along [011], in 35.0 Å² and 122 atoms; the film is strained by +2.7% and +2.4% in the plane and −1.2% along its normal", "values": {"valence_offset_eV": -0.28, "conduction_offset_eV": -1.23, "work_of_separation_J_per_m2": 2.14, "shortest_distance_across_A": 2.1, "interface_dipole_eV": 0.22, "alignment": "staggered (type II), with the lower conduction edge in SrHfO₃ and the higher valence edge in MgO"}, "standard_errors": {}, "definitions": {"valence_offset_eV": "The film's valence edge less the substrate's.", "conduction_offset_eV": "The film's conduction edge less the substrate's.", "work_of_separation_J_per_m2": "The energy to part the interface into two relaxed slabs, with the film still strained.", "shortest_distance_across_A": "The shortest distance between an atom of the substrate and one of the film.", "interface_dipole_eV": "How far joining raises the film's levels against the substrate's, from where a common vacuum level puts them."}, "search": ["the learned potential PET-MAD, with D3's dispersion, relaxed 32 placings of 2 pairs of endings, and has a work of separation of 2.22 J/m² for this one", "MgO ends, before relaxing and in one cell of its face, in MgO, MgO at 2.1 Å", "SrHfO₃ ends, before relaxing and in one cell of its face, in Hf₂O₂, O₂ at 0.6 Å, Sr₂O₂ at 2.3 Å"], "other_endings": ["in the same DFT with SrHfO₃ ending in Sr₂O₂, Hf₂O₂ at 1.9 Å, O₂ at 2.3 Å, which ranks 1.34 J/m² behind: valence offset −0.57 eV, conduction offset −1.52 eV, dipole −1.30 eV and work of separation 0.80 J/m², with a bare ionisation energy of 5.56 eV for SrHfO₃ and O–Mg nearest across (its joined cell's furthest atom, of Mg, moved 0.39 Å)"], "bonding": "shortest distance across 2.10 Å (O–Mg, the film's atom first); contacts within 1.17 times their covalent radii and 0.7 Å of both atoms' shortest: O–Mg 11.4 per nm² at 2.10–2.36 Å, Hf–O 5.7 per nm² at 2.17 Å", "structure": {"cell_A": [[5.918, 0.0, 0.0], [0.0, 5.918, 0.0], [0.0, 0.0, 50.4]], "symbols": "Mg O Mg O Mg O Mg O Mg O Mg O Mg O Mg O Mg O Mg O Mg O Mg O Mg O Mg O Mg O Mg O Mg O Mg O Mg O Mg O Mg O Mg O Mg O Mg O Mg O Mg O Mg O Mg O Mg O Mg O Mg O Mg O Mg O Mg O Mg O Mg O Sr Sr O O O O Hf Hf O O Sr Sr O O O O Hf Hf O O Sr Sr O O O O Hf Hf O O Sr Sr O O O O Hf Hf O O Sr Sr O O O O Hf Hf O O", "substrate_atoms": 72, "positions_from_the_learned_potential_A": [[5.92, 5.92, 6.67], [1.48, 1.48, 6.65], [1.48, 1.48, 8.76], [5.92, 5.92, 8.77], [2.96, 2.96, 10.85], [1.48, 1.48, 10.87], [1.48, 1.48, 12.95], [0.0, 2.96, 12.95], [0.0, 0.0, 15.04], [1.48, 1.48, 15.04], [1.48, 1.48, 17.14], [2.96, 0.0, 17.14], [0.0, 5.92, 19.24], [1.48, 1.48, 19.22], [1.48, 1.48, 21.31], [0.0, 0.0, 21.32], [0.0, 0.0, 23.45], [1.48, 1.5, 23.53], [5.92, 2.96, 6.67], [1.48, 4.44, 6.65], [1.48, 4.44, 8.76], [5.92, 2.96, 8.77], [2.96, 5.92, 10.85], [1.48, 4.44, 10.87], [1.48, 4.44, 12.95], [0.0, 5.92, 12.95], [0.0, 2.96, 15.04], [1.48, 4.44, 15.04], [1.48, 4.44, 17.14], [2.96, 2.96, 17.14], [0.0, 2.96, 19.23], [1.48, 4.44, 19.21], [1.48, 4.44, 21.33], [0.0, 2.96, 21.31], [0.01, 2.96, 23.45], [1.48, 4.43, 23.31], [2.96, 5.92, 6.67], [4.44, 1.48, 6.65], [4.44, 1.48, 8.76], [2.96, 5.92, 8.77], [5.92, 2.96, 10.85], [4.44, 1.48, 10.87], [4.44, 1.48, 12.95], [2.96, 2.96, 12.95], [2.96, 0.0, 15.04], [4.44, 1.48, 15.04], [4.44, 1.48, 17.14], [5.92, 0.0, 17.14], [2.96, 5.92, 19.24], [4.44, 1.48, 19.21], [4.44, 1.48, 21.33], [2.96, 0.0, 21.32], [2.96, 5.92, 23.45], [4.44, 1.49, 23.31], [2.96, 2.96, 6.67], [4.44, 4.44, 6.65], [4.44, 4.44, 8.76], [2.96, 2.96, 8.77], [5.92, 5.92, 10.85], [4.44, 4.44, 10.87], [4.44, 4.44, 12.95], [2.96, 5.92, 12.95], [2.96, 2.96, 15.04], [4.44, 4.44, 15.04], [4.44, 4.44, 17.14], [5.92, 2.96, 17.14], [2.96, 2.96, 19.23], [4.44, 4.44, 19.22], [4.44, 4.44, 21.31], [2.96, 2.96, 21.31], [2.96, 2.96, 23.45], [4.44, 4.42, 23.53], [4.7, 1.33, 43.56], [1.74, 4.6, 43.56], [1.28, 1.06, 43.75], [4.25, 4.87, 43.75], [0.22, 3.18, 42.04], [3.18, 2.75, 42.05], [4.48, 4.42, 41.8], [1.52, 1.51, 41.8], [2.76, 5.73, 41.48], [5.72, 0.2, 41.48], [4.29, 1.47, 39.72], [1.34, 4.46, 39.72], [1.59, 1.91, 39.74], [4.53, 4.01, 39.74], [5.76, 0.16, 38.03], [2.8, 5.76, 38.01], [1.48, 1.48, 37.74], [4.44, 4.44, 37.74], [3.12, 2.8, 37.44], [0.16, 3.12, 37.46], [4.58, 1.5, 35.72], [1.62, 4.43, 35.72], [1.37, 1.06, 35.72], [4.36, 4.87, 35.72], [0.16, 3.12, 33.99], [3.12, 2.8, 34.01], [4.44, 4.44, 33.71], [1.48, 1.48, 33.71], [2.8, 5.76, 33.44], [5.77, 0.16, 33.41], [4.3, 1.46, 31.7], [1.34, 4.46, 31.7], [1.6, 1.9, 31.7], [4.51, 4.01, 31.7], [5.77, 0.15, 29.96], [2.81, 5.76, 29.94], [1.46, 1.5, 29.71], [4.41, 4.42, 29.72], [3.12, 2.8, 29.38], [0.16, 3.12, 29.4], [4.5, 1.48, 27.59], [1.55, 4.45, 27.6], [1.43, 1.13, 27.68], [4.39, 4.79, 27.68], [0.0, 2.96, 25.76], [2.96, 2.96, 25.76], [4.46, 4.47, 25.73], [1.5, 1.45, 25.73], [2.96, 5.92, 25.54], [0.0, 0.0, 25.54]], "relaxed_positions_A": [[5.92, 5.92, 6.67], [1.48, 1.48, 6.65], [1.48, 1.48, 8.76], [5.92, 5.92, 8.77], [2.96, 2.96, 10.85], [1.48, 1.48, 10.87], [1.48, 1.48, 12.95], [0.0, 2.96, 12.95], [0.0, 0.0, 15.04], [1.48, 1.48, 15.04], [1.48, 1.48, 17.14], [2.96, 0.0, 17.14], [0.0, 5.92, 19.24], [1.48, 1.48, 19.24], [1.48, 1.48, 21.32], [0.0, 0.0, 21.34], [0.0, 0.0, 23.47], [1.48, 1.5, 23.57], [5.92, 2.96, 6.67], [1.48, 4.44, 6.65], [1.48, 4.44, 8.76], [5.92, 2.96, 8.77], [2.96, 5.92, 10.85], [1.48, 4.44, 10.87], [1.48, 4.44, 12.95], [0.0, 5.92, 12.95], [0.0, 2.96, 15.04], [1.48, 4.44, 15.04], [1.48, 4.44, 17.14], [2.96, 2.96, 17.14], [0.0, 2.96, 19.23], [1.48, 4.44, 19.23], [1.48, 4.44, 21.34], [0.0, 2.96, 21.33], [0.0, 2.96, 23.46], [1.48, 4.43, 23.35], [2.96, 5.92, 6.67], [4.44, 1.48, 6.65], [4.44, 1.48, 8.76], [2.96, 5.92, 8.77], [5.92, 2.96, 10.85], [4.44, 1.48, 10.87], [4.44, 1.48, 12.95], [2.96, 2.96, 12.95], [2.96, 0.0, 15.04], [4.44, 1.48, 15.04], [4.44, 1.48, 17.14], [5.92, 0.0, 17.14], [2.96, 5.92, 19.24], [4.44, 1.48, 19.23], [4.44, 1.48, 21.34], [2.96, 0.0, 21.34], [2.96, 5.92, 23.47], [4.44, 1.49, 23.35], [2.96, 2.96, 6.67], [4.44, 4.44, 6.65], [4.44, 4.44, 8.76], [2.96, 2.96, 8.77], [5.92, 5.92, 10.85], [4.44, 4.44, 10.87], [4.44, 4.44, 12.95], [2.96, 5.92, 12.95], [2.96, 2.96, 15.04], [4.44, 4.44, 15.04], [4.44, 4.44, 17.14], [5.92, 2.96, 17.14], [2.96, 2.96, 19.23], [4.44, 4.44, 19.24], [4.44, 4.44, 21.32], [2.96, 2.96, 21.33], [2.96, 2.96, 23.46], [4.44, 4.42, 23.57], [4.69, 1.33, 43.58], [1.73, 4.6, 43.58], [1.28, 1.06, 43.76], [4.24, 4.87, 43.76], [0.21, 3.18, 42.06], [3.17, 2.75, 42.07], [4.47, 4.42, 41.81], [1.52, 1.51, 41.81], [2.75, 5.73, 41.5], [5.71, 0.2, 41.5], [4.29, 1.47, 39.73], [1.33, 4.46, 39.73], [1.58, 1.91, 39.76], [4.52, 4.02, 39.76], [5.76, 0.16, 38.05], [2.79, 5.76, 38.03], [1.47, 1.48, 37.75], [4.43, 4.44, 37.75], [3.11, 2.8, 37.46], [0.16, 3.12, 37.48], [4.58, 1.5, 35.74], [1.62, 4.43, 35.74], [1.36, 1.07, 35.74], [4.36, 4.87, 35.74], [0.16, 3.12, 34.0], [3.11, 2.8, 34.03], [4.43, 4.44, 33.73], [1.47, 1.48, 33.73], [2.79, 5.76, 33.45], [5.76, 0.16, 33.43], [4.29, 1.46, 31.72], [1.33, 4.46, 31.72], [1.59, 1.9, 31.72], [4.51, 4.01, 31.72], [5.77, 0.14, 30.0], [2.81, 5.77, 29.98], [1.46, 1.49, 29.72], [4.41, 4.43, 29.72], [3.12, 2.8, 29.4], [0.16, 3.12, 29.43], [4.49, 1.48, 27.57], [1.53, 4.44, 27.58], [1.43, 1.12, 27.7], [4.4, 4.8, 27.7], [0.0, 2.96, 25.81], [2.96, 2.96, 25.82], [4.45, 4.47, 25.74], [1.49, 1.45, 25.74], [2.96, 5.92, 25.58], [0.0, -0.0, 25.57]], "largest_force_eV_per_A": 0.023}, "notes_on_the_results": {"warnings": ["In the slab of SrHfO₃, the elements' potentials have shifted from the bulk's by amounts that differ by 0.26 eV, and their mean places its edges."]}, "run_times": ["structure search with the learned potential PET-MAD and D3 (122 atoms): 149 s on 16 vCPUs (Intel Xeon).", "r²SCAN+rVV10 potentials and edges of a bulk crystal in our DFT code, 2 runs (2 to 20 atoms): 6 to 13 s each on 16 vCPUs (AMD EPYC, Intel Xeon).", "HSE06 band edges of a bulk crystal in our DFT code (2 atoms): 4 s on 16 vCPUs (AMD EPYC).", "HSE06 band edges of a bulk crystal in our DFT code (20 atoms): 32 s on 60 vCPUs (AMD EPYC).", "r²SCAN+rVV10 relaxation of a slab in our DFT code, 5 runs (50 to 122 atoms): 72 to 555 s each on 16 vCPUs (AMD EPYC, Intel Xeon).", "r²SCAN+rVV10 single point of a slab in our DFT code, 5 runs (50 to 122 atoms): 15 to 119 s each on 16 vCPUs (AMD EPYC)."]}